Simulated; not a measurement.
{"formula": "LiAc(CN2)2", "space_group": "P2_1/m", "property": "band gap", "method": {"name": "HSE06, without phonons or spin–orbit coupling, but for the values that name the coupling", "program": "dft", "known_error": "In our tests on crystals other than halides to which it gave 4 to 6 eV, HSE06 missed 14 measured band gaps by 0.4 eV on average, nearly always too narrow, and 28 edges of absorption by as much, either way."}, "notes": ["The change that spin–orbit coupling makes to the gap is from HSE06 made self-consistent with it.", "Coordinates of k are in the reciprocal axes of the conventional cell."], "values": {"band_gap_eV": 4.48, "gap_type": "indirect", "valence_top_at": "zone-boundary point k = (0.5, 0, −0.5)", "conduction_bottom_at": "Γ", "least_direct_gap_eV": 4.55, "least_direct_gap_at": "Γ", "band_gap_with_spin_orbit_eV": 4.47, "least_direct_gap_with_spin_orbit_eV": 4.56}, "structure": {"cell": {"a": 5.47, "b": 3.947, "c": 10.33, "beta": 101.76}, "sites": [["Li", "2e", 0.104, 0.25, 0.3569], ["Ac", "2e", 0.5095, 0.25, 0.8032], ["C", "2e", 0.7288, 0.25, 0.4766], ["C", "2e", 0.9307, 0.25, 0.1119], ["N", "2e", 0.1533, 0.25, 0.1631], ["N", "2e", 0.705, 0.25, 0.0664], ["N", "2e", 0.7207, 0.25, 0.3559], ["N", "2e", 0.7467, 0.25, 0.5963]], "relaxed_in": "r²SCAN", "starting_structure": "a guess, made by putting other elements into another crystal's structure, and relaxing or resizing it with learned potentials"}, "ground_state": {"method": "r²SCAN", "program": "dft", "energy_above_hull_meV_per_atom": 0, "band_gap_eV": 3.73, "band_gap_with_spin_orbit_eV": 3.72, "magnetic_order": "none"}, "run_times": {"this_property": ["HSE06 single point with band energies, 2 runs (16 atoms): 22 s (32 k-points, bands at 7 k-points) and 27 s (18 k-points, bands at 1 k-point) on 16 vCPUs (Intel Xeon).", "HSE06+SOC single point with band energies (16 atoms, 18 k-points, bands at 1 k-point): 4.9 min on 32 vCPUs (Intel Xeon).", "Together these used 2.8 vCPU-hours."]}}